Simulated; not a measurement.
{"series": "Reactions with TiCl4 in the gas: exchange of ligands, by its Ti–Cl, at a precursor's I", "what_changes": "the precursor, which may be a fragment of one or the product of its earlier exchanges, and may never have been made", "about": "These values are gathered from the members' own records, and the series may have further members that aren't given here. A pair of members is compared in the methods that have both. The methods disagree on it if two put it in opposite orders, each by more than any stated margin, and it's otherwise too close to tell if one is within that margin. Signs are counted likewise. A percentage is null where the mean size is within the margin. Agreement between methods doesn't show that they're right.", "quantities": [{"quantity": "the reaction's enthalpy at 298 K, in kJ/mol", "methods_and_checks": ["Single points in def2-TZVPD in PySCF, on ωB97X-D3(BJ) structures (or in a few cases ωB97X-V's) that the learned potential OrbMol-v2 proposed, with harmonic thermal terms. Each is one reaction of free molecules in the gas, which was listed by rule, and the pair may react faster in another way. Against measurements on small molecules, ωB97M-V missed three of our five marks. Its reaction enthalpies are off by 7 kJ/mol on average (8%) in 27 cases with no transition metal, which passed, and by 20 (24%) in 14 with one, which missed. Its 16 rates of abstraction are off threefold on average, which passed. Its 12 other rates are off twentyfold, and their changes between like cases by 106%, which missed. The worst are its only two of transition metals: Ti(NMe2)4 with NH3 is ten million times too slow, for no known reason, and Fe(CO)4 with H2, which changes spin, 20,000 times too fast. Its 20 activation energies are off by 7 kJ/mol (42%), which missed. In that order CCSD(T), which lacks that Ti case, is off by 6%, 16%, elevenfold, eightfold and 21%. Four more cases have no calculated rate. Nearly all the rates are of silanes and germanes, and none is of Mo, W, Ru, Rh or Ir, nor of an exchange between centres, a silylation, an addition to an oxo or a transfer of O."], "members": [{"member": "CuI + TiCl4 → CuCl + TiCl3I", "note": "Its own record has doubts.", "ωB97M-V": 55.6, "PW6B95-D3(BJ)": 53.0, "PBE0-D3(BJ)": 53.3, "r²SCAN-D4": 52.4}, {"member": "HfI4 + TiCl4 → HfClI3 + TiCl3I", "note": "Its own record has doubts.", "ωB97M-V": -4.0, "PW6B95-D3(BJ)": -5.0, "PBE0-D3(BJ)": -4.7, "r²SCAN-D4": -7.2}, {"member": "MoI4 + TiCl4 → MoClI3 + TiCl3I (MoI4 as a triplet) (MoClI3 as a triplet)", "note": "Its own record has doubts.", "ωB97M-V": 18.0, "PW6B95-D3(BJ)": 19.4, "PBE0-D3(BJ)": 18.6, "r²SCAN-D4": 16.9}, {"member": "MoO2I2 + TiCl4 → MoO2ClI + TiCl3I", "ωB97M-V": 12.6, "PW6B95-D3(BJ)": 11.5, "PBE0-D3(BJ)": 11.3, "r²SCAN-D4": 9.9}, {"member": "NbI5 + TiCl4 → NbClI4 + TiCl3I", "note": "Its own record has doubts.", "ωB97M-V": 0.5, "PW6B95-D3(BJ)": 4.4, "PBE0-D3(BJ)": 3.1, "r²SCAN-D4": -2.5}, {"member": "TaI5 + TiCl4 → TaClI4 + TiCl3I", "note": "Its own record has doubts.", "ωB97M-V": -6.3, "PW6B95-D3(BJ)": -3.2, "PBE0-D3(BJ)": -4.2, "r²SCAN-D4": -9.6}, {"member": "TiI4 + TiCl4 → TiClI3 + TiCl3I", "note": "Its own record has doubts.", "ωB97M-V": 0.5, "PBE0-D3(BJ)": 0.9, "r²SCAN-D4": -0.6}], "agreement": {"margin": 4.0, "all methods": {"on_each_member's_sign": {"agree": 3, "disagree": 0, "too_close_to_tell": 4}, "on_each_pair's_order": {"agree": 19, "disagree": 0, "too_close_to_tell": 2}}, "PBE0-D3(BJ) against ωB97M-V": {"on_each_member's_sign": {"agree": 4, "disagree": 0, "too_close_to_tell": 3}, "on_each_pair's_order": {"agree": 19, "disagree": 0, "too_close_to_tell": 2}, "mean_difference": 0.2, "mean_absolute_difference_as_percent_of_the_mean_size": 10.3, "mean_absolute_difference_in_changes_between_members_as_percent_of_their_mean_size": 9.4}, "r²SCAN-D4 against ωB97M-V": {"on_each_member's_sign": {"agree": 4, "disagree": 0, "too_close_to_tell": 3}, "on_each_pair's_order": {"agree": 19, "disagree": 0, "too_close_to_tell": 2}, "mean_difference": -2.51, "mean_absolute_difference_as_percent_of_the_mean_size": 18.1, "mean_absolute_difference_in_changes_between_members_as_percent_of_their_mean_size": 4.7}, "PW6B95-D3(BJ) against ωB97M-V": {"on_each_member's_sign": {"agree": 3, "disagree": 0, "too_close_to_tell": 3}, "on_each_pair's_order": {"agree": 14, "disagree": 0, "too_close_to_tell": 1}, "mean_difference": 0.617, "mean_absolute_difference_as_percent_of_the_mean_size": 13.5, "mean_absolute_difference_in_changes_between_members_as_percent_of_their_mean_size": 12.3}}}, {"quantity": "the enthalpy of the fastest path's highest saddle over the free reactants at 298 K, in kJ/mol", "methods_and_checks": ["Single points in def2-TZVPD in PySCF, on ωB97X-D3(BJ) structures (or in a few cases ωB97X-V's) that the learned potential OrbMol-v2 proposed, with harmonic thermal terms. Each is one reaction of free molecules in the gas, which was listed by rule, and the pair may react faster in another way. Against measurements on small molecules, ωB97M-V missed three of our five marks. Its reaction enthalpies are off by 7 kJ/mol on average (8%) in 27 cases with no transition metal, which passed, and by 20 (24%) in 14 with one, which missed. Its 16 rates of abstraction are off threefold on average, which passed. Its 12 other rates are off twentyfold, and their changes between like cases by 106%, which missed. The worst are its only two of transition metals: Ti(NMe2)4 with NH3 is ten million times too slow, for no known reason, and Fe(CO)4 with H2, which changes spin, 20,000 times too fast. Its 20 activation energies are off by 7 kJ/mol (42%), which missed. In that order CCSD(T), which lacks that Ti case, is off by 6%, 16%, elevenfold, eightfold and 21%. Four more cases have no calculated rate. Nearly all the rates are of silanes and germanes, and none is of Mo, W, Ru, Rh or Ir, nor of an exchange between centres, a silylation, an addition to an oxo or a transfer of O."], "members": [{"member": "HfI4 + TiCl4 → HfClI3 + TiCl3I", "note": "Its own record has doubts.", "ωB97M-V": -6.0, "PW6B95-D3(BJ)": -15.4, "PBE0-D3(BJ)": -10.0, "r²SCAN-D4": 1.5}, {"member": "MoI4 + TiCl4 → MoClI3 + TiCl3I (MoI4 as a triplet) (MoClI3 as a triplet)", "note": "Its own record has doubts.", "ωB97M-V": 15.4, "PW6B95-D3(BJ)": 0.6, "PBE0-D3(BJ)": 7.8, "r²SCAN-D4": 30.8}, {"member": "MoO2I2 + TiCl4 → MoO2ClI + TiCl3I", "ωB97M-V": 31.5, "PW6B95-D3(BJ)": 20.0, "PBE0-D3(BJ)": 27.0, "r²SCAN-D4": 33.8}, {"member": "NbI5 + TiCl4 → NbClI4 + TiCl3I", "note": "Its own record has doubts.", "ωB97M-V": -6.5, "PW6B95-D3(BJ)": -22.5, "PBE0-D3(BJ)": -11.9, "r²SCAN-D4": 11.0}, {"member": "TaI5 + TiCl4 → TaClI4 + TiCl3I", "note": "Its own record has doubts.", "ωB97M-V": -16.0, "PW6B95-D3(BJ)": -24.3, "PBE0-D3(BJ)": -20.9, "r²SCAN-D4": 1.3}, {"member": "TiI4 + TiCl4 → TiClI3 + TiCl3I", "note": "Its own record has doubts.", "ωB97M-V": 17.0, "PBE0-D3(BJ)": 10.3, "r²SCAN-D4": 23.6}], "agreement": {"margin": 4.0, "all methods": {"on_each_member's_sign": {"agree": 2, "disagree": 1, "too_close_to_tell": 3}, "on_each_pair's_order": {"agree": 10, "disagree": 1, "too_close_to_tell": 4}}, "PBE0-D3(BJ) against ωB97M-V": {"on_each_member's_sign": {"agree": 6, "disagree": 0}, "on_each_pair's_order": {"agree": 13, "disagree": 0, "too_close_to_tell": 2}, "mean_difference": -5.52, "mean_absolute_difference_as_percent_of_the_mean_size": 35.8, "mean_absolute_difference_in_changes_between_members_as_percent_of_their_mean_size": 7.6}, "r²SCAN-D4 against ωB97M-V": {"on_each_member's_sign": {"agree": 3, "disagree": 1, "too_close_to_tell": 2}, "on_each_pair's_order": {"agree": 11, "disagree": 0, "too_close_to_tell": 4}, "mean_difference": 11.1, "mean_absolute_difference_as_percent_of_the_mean_size": 72.1, "mean_absolute_difference_in_changes_between_members_as_percent_of_their_mean_size": 35.2}, "PW6B95-D3(BJ) against ωB97M-V": {"on_each_member's_sign": {"agree": 4, "disagree": 0, "too_close_to_tell": 1}, "on_each_pair's_order": {"agree": 8, "disagree": 0, "too_close_to_tell": 2}, "mean_difference": -12.0, "mean_absolute_difference_as_percent_of_the_mean_size": 79.6, "mean_absolute_difference_in_changes_between_members_as_percent_of_their_mean_size": 17.8}}}]}